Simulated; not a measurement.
{"material": "amorphous Si₁₈Ge₅Se₆₇S₁₀", "family": "chalcogenide glasses", "design": {"Ge": 5, "As": 0, "Sb": 0, "Si": 18, "Ga": 0, "chalcogens": {"Se": 87, "S": 13}}, "nominal_atomic_percent": {"Si": 18, "Ge": 5, "Se": 66.99, "S": 10.01}, "method": "One small cell of this glass, which a learned potential quenched from the melt. r²SCAN-D3 in the DFT code relaxed the atoms without spin, in a cell whose volume the potential had set, and HSE06 was run on the result. A gap lies between a cell's highest filled and lowest empty levels at Γ. The gap without tail states leaves about four orbitals per hundred atoms out of each band. The formation energy is from the elements' crystals, with no correction. The quench is many orders of magnitude faster than any real melt's, and the glass has no hydrogen or pores, so a deposited film may be denser or lighter. This composition may crystallise or unmix when it is really melted. In tests r²SCAN-D3 lowered the potential's resting cells by 20 to 75 meV/atom, so the potential's structures are approximate.", "check_against_measurements": "None of these values has been checked against measurements.", "atoms_in_the_cell": {"Ge": 4, "S": 8, "Se": 53, "Si": 14}, "shows_crystalline_order": false, "formation_energy_ev_per_atom": -0.255, "r2scan_gap_ev": 1.59, "r2scan_gap_without_tail_states_ev": 2.135, "hse06_gap_ev": 2.192, "hse06_gap_without_tail_states_ev": 2.805, "relaxation": {"converged": true, "steps": 26, "energy_change_ev": -2.053, "largest_force_left_ev_per_angstrom": 0.045}, "structure_from_the_learned_potential": {"cubic_cell_side_angstrom": 13.74, "positions_angstrom": {"Ge": [[8.602, 12.114, 8.665], [6.336, 5.776, 9.965], [3.101, 12.612, 1.474], [3.723, 7.905, 10.022]], "S": [[10.846, 7.403, 1.726], [9.125, 0.485, 9.239], [4.578, 10.939, 1.796], [1.967, 6.32, 3.574], [7.436, 12.047, 6.759], [1.785, 1.18, 8.045], [2.766, 0.615, 11.457], [9.858, 3.965, 1.958]], "Se": [[12.615, 0.468, 10.448], [12.97, 2.217, 0.676], [11.018, 6.549, 8.973], [10.849, 11.363, 8.531], [11.005, 12.96, 1.665], [10.744, 8.769, 13.718], [10.973, 6.479, 5.031], [5.671, 8.057, 3.584], [8.764, 9.91, 3.291], [1.68, 8.471, 11.13], [7.336, 6.545, 7.937], [10.174, 10.748, 4.965], [9.076, 12.789, 5.444], [1.357, 11.853, 0.016], [12.892, 2.154, 3.019], [5.773, 12.053, 3.292], [4.563, 1.887, 4.264], [13.474, 3.822, 9.131], [12.108, 0.867, 6.985], [7.436, 10.941, 10.35], [2.28, 1.59, 3.73], [1.501, 11.671, 9.896], [1.865, 9.699, 3.585], [2.003, 12.999, 3.566], [4.763, 13.185, 8.671], [9.779, 3.55, 7.66], [2.704, 4.224, 0.701], [1.842, 5.094, 12.428], [4.523, 4.332, 9.56], [6.118, 4.559, 2.134], [7.678, 12.414, 0.069], [4.473, 0.654, 0.713], [9.7, 1.602, 12.824], [7.828, 1.316, 2.386], [8.591, 8.4, 12.839], [7.903, 8.0, 4.347], [5.551, 7.449, 11.452], [4.605, 4.199, 3.911], [4.524, 7.855, 5.653], [12.617, 4.972, 5.788], [13.04, 9.142, 6.411], [7.811, 6.519, 0.332], [11.281, 0.519, 3.614], [4.383, 9.631, 8.497], [1.264, 7.89, 6.945], [8.202, 4.645, 10.833], [12.378, 8.254, 4.374], [11.168, 5.017, 12.753], [3.662, 7.919, 0.668], [4.508, 11.125, 12.066], [0.184, 7.842, 0.699], [3.225, 6.046, 8.577], [4.966, 4.093, 0.137]], "Si": [[9.922, 5.732, 0.774], [9.08, 5.359, 8.85], [5.209, 11.256, 9.877], [1.925, 7.295, 13.069], [11.137, 13.612, 8.817], [9.122, 0.255, 0.847], [10.903, 3.142, 0.276], [2.529, 12.251, 11.857], [6.38, 13.488, 1.612], [13.482, 1.575, 8.663], [11.745, 4.677, 7.882], [1.927, 7.921, 2.152], [2.355, 7.928, 4.921], [2.64, 13.589, 9.47]]}}, "structure_relaxed_by_dft": {"cubic_cell_side_angstrom": 13.74, "positions_angstrom": {"Ge": [[8.433, 11.997, 8.739], [6.162, 5.554, 9.519], [3.204, 12.489, 1.841], [3.564, 7.767, 9.894]], "S": [[10.769, 7.679, 1.055], [8.909, 0.417, 9.141], [4.683, 10.807, 2.1], [2.573, 6.742, 3.928], [7.302, 11.766, 6.842], [1.693, 1.086, 8.22], [2.72, 0.652, 11.653], [10.083, 4.282, 1.725]], "Se": [[12.354, 0.559, 10.5], [12.991, 2.337, 0.554], [10.887, 6.474, 8.758], [10.698, 11.295, 8.688], [11.172, 13.032, 1.336], [9.875, 8.975, 13.232], [11.203, 6.166, 4.705], [5.802, 7.891, 3.907], [8.992, 9.9, 3.094], [1.617, 8.033, 11.262], [7.285, 6.51, 7.656], [10.088, 11.072, 4.768], [8.657, 12.812, 5.459], [1.389, 11.974, 0.349], [12.846, 2.314, 2.841], [6.015, 11.962, 3.435], [4.986, 1.902, 4.729], [13.432, 3.784, 9.003], [12.041, 0.705, 7.033], [7.285, 10.746, 10.356], [2.682, 1.754, 3.902], [1.323, 11.681, 10.28], [1.466, 9.8, 3.132], [2.277, 13.233, 3.949], [4.621, 13.148, 8.856], [9.815, 3.498, 7.305], [2.928, 3.833, 0.934], [2.65, 4.696, 12.506], [4.241, 4.309, 8.947], [6.144, 4.98, 2.767], [7.714, 12.478, 13.723], [4.542, 0.452, 0.896], [9.487, 1.784, 12.799], [7.961, 1.241, 2.476], [7.667, 8.676, 0.172], [8.034, 8.14, 4.397], [5.465, 7.164, 11.125], [5.205, 4.163, 4.882], [4.582, 9.311, 5.489], [12.915, 4.952, 5.794], [12.828, 9.367, 6.055], [7.651, 6.308, 13.65], [11.705, 0.166, 3.378], [4.0, 9.756, 8.691], [1.3, 8.826, 6.781], [7.97, 4.339, 10.388], [12.393, 8.105, 4.165], [11.064, 4.994, 12.288], [3.827, 7.833, 0.657], [4.459, 11.152, 12.256], [0.461, 6.933, 0.84], [3.18, 6.218, 8.083], [5.252, 3.53, 1.222]], "Si": [[9.896, 5.875, 0.314], [8.969, 5.238, 8.527], [5.046, 11.238, 10.064], [2.212, 6.842, 13.111], [10.94, 13.565, 8.858], [9.165, 0.313, 0.772], [10.925, 3.272, 0.038], [2.483, 12.307, 12.148], [6.512, 13.378, 1.717], [13.365, 1.521, 8.699], [11.743, 4.638, 7.707], [2.094, 7.819, 2.14], [2.501, 8.688, 4.847], [2.502, 13.551, 9.708]]}}, "run_times": ["a learned potential's quench at 0.5 K/ps in LAMMPS, 4 melts to a run, 4 runs (400 atoms): 5,720 to 5,897 s each on 4 vCPUs (AMD EPYC).", "a learned potential's quench of 6 small cells in LAMMPS (79 atoms): 171 s on 4 vCPUs (AMD EPYC).", "r²SCAN-D3 relaxation, 6 runs (79 to 81 atoms): 205 to 773 s each on 16 vCPUs (Intel Xeon).", "r²SCAN-D3 single point, 6 runs (79 to 81 atoms): 13 to 30 s each on 16 vCPUs (Intel Xeon).", "HSE06 single point, 6 runs (79 to 81 atoms): 38 to 82 s each on 16 vCPUs (Intel Xeon)."]}